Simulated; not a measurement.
{"property": "segregation of a dopant, solute or vacancy to a planar fault", "host": "InP", "host_structure": "zinc-blende", "fault": "coherent twin boundary on (1 1 1)", "guest": "N on a site of P, neutral", "series": ["Guests on sites of P at the coherent twin boundary on (1 1 1) in zinc-blende InP"], "definition": "A segregation energy is that of the cell with the guest at a site, less that with it at the reference, 8.2 Å from the fault's middle. A negative one means that the fault binds the guest. The twin is a rotated one, which keeps the crystal's polarity. The record is for this charge alone, which needn't be the stable one.", "method": "r²SCAN in VASP 6.6.1, with plane waves and PAW, in a fixed periodic cell of 240 sites, in which the faults lie 17 Å apart and the guest 14.6 Å from its images. The learned potential PET-MAD, which knows no charge, relaxed 20 starts, with the guest or its neighbours pushed off each site. r²SCAN relaxed every atom, from each ideal site, shaken and without symmetry. It took the PAW files P, In and N, and our own optimiser moved the atoms. Any Bader charges are critic2's, on VASP's grid, and any moments are within the PAW spheres. The plane waves had a cutoff of 500 eV, with Gaussian smearing of 0.01 eV, and energies are taken to zero width. The k-mesh was 2×2×1, shifted off Γ. Each final structure was run with and without spin, unless it had closed shells and a gap of over 0.4 eV, and the lower state kept. HSE06 and PBEsol repeated the main sites as single points on r²SCAN's structures, at 500 and 500 eV. The structures were scaled by 0.998 for PBEsol, which brings the pure host to that functional's own volume. HSE06 began from r²SCAN's spin, at the one k-point (¼, ¼, ¼) and with a coarser grid for the orbitals, and its energies add r²SCAN's change from those to its own mesh and grid. There is no spin–orbit coupling, and no vibration or temperature. Neighbours are listed out to 3.14 Å, or to 1.22 times the nearest one's distance if that is more. The clean fault's and the perfect crystal's values are from smaller cells, with their own meshes and cutoffs.", "known_errors": "No segregation energy has been checked against a measurement. Wider or longer cells moved ten guests' energies by 0.003 eV (3%) on average, and at most by 0.019. A search with about three times the starts, and harder shakes, changed one of 32 cases drawn at random by over 0.01 eV: an interstitial H, by 0.08. None of those guests had a lone pair. Any checks and tests that are quoted were made in another program, our DFT code, on like cells. On 33 cases in semiconductors, the two programs' segregation energies differed on average by 0.005 eV (2%) in r²SCAN and 0.004 (2%) in HSE06, and at most by 0.04 of 1.5 eV.", "segregation_energy_on_the_site_nearest_the_fault's_middle_eV": {"r2SCAN": -0.01, "HSE06": -0.016, "PBEsol": -0.013}, "agreement": "A method is within 0.01 of zero, so the sign is unsure. They span 0.006, or 46% of their mean size.", "sites": [{"height_ang": 1.29, "segregation_energy_eV": {"r2SCAN": -0.01, "HSE06": -0.016, "PBEsol": -0.013}, "r2SCAN": {"without_the_guest": {"stacking": "hexagonal", "neighbours_ang": "3 In at 2.574, 1 In at 2.582"}, "neighbours_ang": "4 In at 2.264", "move_off_the_site_ang": 0.0, "bader_charge_e": -1.3, "gap_on_a_mesh_that_misses_the_band_edges_eV": 1.47}}, {"height_ang": -2.15, "segregation_energy_eV": {"r2SCAN": 0.008, "HSE06": 0.007, "PBEsol": 0.009}, "r2SCAN": {"without_the_guest": {"stacking": "cubic", "neighbours_ang": "4 In at 2.576"}, "neighbours_ang": "4 In at 2.265", "move_off_the_site_ang": 0.01, "bader_charge_e": -1.3, "gap_on_a_mesh_that_misses_the_band_edges_eV": 1.44}}, {"height_ang": 4.72, "segregation_energy_eV": {"r2SCAN": 0.002}, "r2SCAN": {"without_the_guest": {"stacking": "cubic", "neighbours_ang": "4 In at 2.575"}, "neighbours_ang": "1 In at 2.261, 3 In at 2.266", "move_off_the_site_ang": 0.0, "bader_charge_e": -1.3, "gap_on_a_mesh_that_misses_the_band_edges_eV": 1.44}}, {"height_ang": -5.59, "segregation_energy_eV": {"r2SCAN": 0.0}, "r2SCAN": {"without_the_guest": {"stacking": "cubic", "neighbours_ang": "4 In at 2.575"}, "neighbours_ang": "4 In at 2.265", "move_off_the_site_ang": 0.0, "bader_charge_e": -1.3, "gap_on_a_mesh_that_misses_the_band_edges_eV": 1.44}}, {"height_ang": 8.15, "role": "the reference", "stands_at_eV": 0.0, "r2SCAN": {"without_the_guest": {"stacking": "cubic", "neighbours_ang": "4 In at 2.575"}, "neighbours_ang": "4 In at 2.264", "move_off_the_site_ang": 0.0, "bader_charge_e": -1.3, "gap_on_a_mesh_that_misses_the_band_edges_eV": 1.44}}], "change_in_the_fault's_energy_for_each_percent_of_those_sites_mJ_per_m2": {"about": "It's an estimate for dilute guests spread at random, with no segregation. One part sums the energies on the 3 atomic planes of P nearest the fault, and is uncertain by about 0.2, from the reference alone. The other is from the fault's own stress, as each per cent changes the lattice by −0.158%, taken as alike along all axes.", "r2SCAN": -0.3, "its_parts": {"from_the_sites": 0.0, "from_the_lattice": -0.3}}, "relaxation_volume_at_the_reference_from_the_cell's_pressure_r2SCAN_ang3": -24.9, "clean_fault_r2SCAN": {"energy_mJ_per_m2": 8.3, "expansion_along_the_normal_ang": 0.007, "volume_for_each_site_ang3": 26.29}, "perfect_crystal_r2SCAN": {"space_group": "F-43m (216)", "unstrained_cell_to_which_the_indices_refer": {"a_ang": 5.946, "b_ang": 5.946, "c_ang": 5.946, "alpha": 90.0, "beta": 90.0, "gamma": 90.0}, "bulk_modulus_at_fixed_shape_and_sites_GPa": 70, "unstrained_gap_on_its_own_denser_mesh_eV": 0.94}, "structures_r2SCAN": {"about": "The atoms are those nearest the guest, in Å from it, with z along the fault's normal.", "cell_ang": [[12.614, -7.283, 0.0], [0.0, 14.566, 0.0], [0.0, 0.0, 34.347]], "at_a_height_of_1.29_ang": ["N 0.000 0.000 0.000", "In 1.852 1.068 0.744", "In 0.000 -2.139 0.745", "In -1.852 1.068 0.745", "In 0.001 0.000 -2.265", "P 2.055 1.185 3.340", "P -2.055 1.185 3.341", "P 0.000 -2.374 3.340", "P -2.055 1.186 -3.349", "P 2.057 1.187 -3.348", "P 0.001 -2.374 -3.349", "P 2.052 3.566 0.006", "P -4.114 -0.007 0.006", "P -2.052 3.566 0.006", "P 4.115 -0.008 0.006", "P -2.062 -3.561 0.007", "P 2.063 -3.561 0.006"], "at_the_reference": ["N 0.000 0.000 0.000", "In 0.001 -0.001 -2.262", "In 1.851 1.069 0.750", "In -0.001 -2.138 0.750", "In -1.852 1.069 0.750", "P 2.055 1.186 3.345", "P -2.051 -1.185 -3.348", "P -0.001 -2.374 3.345", "P 0.001 2.369 -3.348", "P 2.053 -1.185 -3.349", "P -2.057 1.187 3.345", "P 2.058 3.563 0.003", "P 4.115 0.000 0.003", "P 2.057 -3.564 0.003", "P -4.115 0.000 0.003", "P -2.058 3.563 0.003", "P -2.057 -3.564 0.003"]}, "run_times": ["r²SCAN relaxation of the perfect crystal, in VASP (2 atoms): 128 s on 16 vCPUs (AMD EPYC).", "r²SCAN relaxation of a fault, with single points of it and of the perfect crystal, in VASP (20 atoms): 197 s on 32 vCPUs (AMD EPYC).", "a search of a guest's sites and forms on the learned potential PET-MAD (240 atoms): 117 s on 16 vCPUs (AMD EPYC).", "r²SCAN runs of the wide cell without a guest, in VASP, 2 runs (240 atoms): 1,834 to 3,933 s each on 32 vCPUs (AMD EPYC).", "r²SCAN relaxation and single point of a guest at one site, in VASP, 5 runs (240 atoms): 5,992 to 10,789 s each on 32 vCPUs (AMD EPYC, Intel Xeon).", "HSE06 single points on r²SCAN's structures, in VASP, 3 runs (240 atoms): 9,003 to 12,125 s each on 32 vCPUs (AMD EPYC).", "PBEsol search for the perfect crystal's volume, in VASP (2 atoms): 20 s on 16 vCPUs (AMD EPYC).", "PBEsol single points on r²SCAN's structures, in VASP, 3 runs (240 atoms): 1,153 to 1,209 s each on 32 vCPUs (AMD EPYC)."]}